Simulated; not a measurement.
{"material": "P6₃/mmc NiSb(10-10) on Pnma Ca₂SiO₄(010)", "family": "metals on semiconductors and insulators", "design": {"substrate": "Ca2SiO4", "film": "NiSb", "fit": 1}, "method": "One abrupt interface between two stoichiometric slabs in vacuum, at 0 K, with the film strained to the substrate. Indices are on the axes of each space group's standard setting. Each crystal was relaxed beforehand in r²SCAN+rVV10 in VASP. The learned potential PET-MAD ranked its faces and endings, and with D3 chose the arrangement, and but for magnetic metals and some other magnets set the film's thinning and inner displacements and each slab's far face, which DFT holds as they are. r²SCAN+rVV10 in our DFT code (PAW, 480 eV, dipole correction) relaxed up to 6 Å on each side of the interface, and the same atoms of each slab alone, for up to three pairs of endings. The values are those of the pair with the highest work of separation less the cost of its two cuts, which is the potential's less what the bare slabs gain in DFT. Band edges are those of the unstrained bulk crystals in HSE06, plus any spin–orbit shift from r²SCAN in VASP, lined up by the atoms' potentials in each slab's middle, and followed to the interface along any field there.", "check_against_measurements": {"summary": "The barriers were compared with published measurements on 249 pairs, whatever face was measured and with a pair's two barriers related by its measured gap, and were 0.45 eV off for electrons and 0.53 for holes (root mean square), with the largest misses on wide gaps. Their differences between two substrates under one metal beat predicting none, though for electrons only narrowly without the gaps of over 5 eV, but those between two metals on one substrate didn't: they were 0.44 eV off against 0.38, though 70% of those measured at 0.2 eV or more had the right sign. The works were compared with those of 62 pairs, mostly from liquid drops on ceramics or glass and then raised by 28% (the median by which the solid metals' calculated surface energies exceed their liquids' measured surface tensions), and were 0.76 J/m² too high on average, most of all on nitrides, SiC and diamond, and their differences were worse than predicting none (1.04 against 0.54 J/m²). The dipole is unchecked. Where two metals' barriers were calculated to differ by 0.65 eV or more, the measured difference was typically a third of that, so a ranking of metals is the calculation's, and may not hold in real contacts. The 25 electron barriers that were calculated at 0.6 eV or less, with 1.5 eV or more for holes, were 0.5 eV too low on average. About a fifth of the library was added after this comparison: most of its magnets, ordered alloys and semimetals, every crystal of over 24 atoms, and those with Pr, Nd or a noble gas. Eleven electron barriers with those metals, seven of them Cr's, were then 0.77 eV off, or 0.43 without Cr on BN, which was 2.2 eV too low. Three more were stopped unfinished.", "properties": {"electron barrier": {"bar": "missed, with an error in a change of substrate of 0.63 eV, against a bar of 0.40 and 1.31 for predicting no change", "least_change_taken_as_resolved": "0.65 eV"}, "hole barrier": {"bar": "missed, with an error in a change of substrate of 0.80 eV, against a bar of 0.40 and 1.71 for predicting no change", "least_change_taken_as_resolved": "0.8 eV"}}, "failed": {"a barrier's change between two metals on one substrate": "an error of 0.44 eV, against a bar of 0.40 and 0.38 for predicting no change", "work of separation": "an error in a change of 1.04 J/m², against a bar of 0.45 and 0.54 for predicting no change"}}, "known_limit": "Against measurements of liquid metals on crystals with a gap, this method's works of separation did worse than predicting no change. They are those of ideal, clean faces, and can be many times the measured ones, above all on diamond, SiC and nitrides.", "warnings": ["Only those faces of Ca₂SiO₄ that have small cells were tried, so it may have one of lower energy.", "Nothing tests how far the two crystals would react in time, or whether this interface could be grown. Other faces, endings or oxygen contents can give very different values."], "caution": "Some of these results are doubtful; see the notes after them.", "substrate": {"formula": "Ca2SiO4", "space_group": "Pnma", "lattice_lengths_A": [11.174, 6.745, 5.072], "face": "(010)", "cells_in_the_ending": 1, "outer_planes_before_relaxing": "Ca, O₂ at 0.4 Å, Ca₂Si₂O₄ at 1.7 Å (the cut goes through a plane of Ca₂, and leaves it partly filled, with Ca)", "on_the_relaxed_bare_face": "each element's outermost atom lies at a depth of 0.0 Å for Ca, 0.0 Å for O and 1.4 Å for Si", "hse06_gap_eV": 5.93, "r2scan_rvv10_gap_without_spin_orbit_coupling_eV": 4.7, "spin_orbit_coupling_included": false, "bare_ionisation_energy_eV": 6.4, "bare_electron_affinity_eV": 0.47}, "film": {"formula": "NiSb", "space_group": "P6_3/mmc", "lattice_lengths_A": [3.915, 3.915, 5.102], "face": "(10-10)", "cells_in_the_ending": 1, "outer_planes_before_relaxing": "Sb, Ni₂ at 1.1 Å, Sb at 2.3 Å", "on_the_relaxed_bare_face": "each element's outermost atom lies at a depth of 0.0 Å for Sb and 1.2 Å for Ni", "note": "The lattice lengths are the unstrained crystal's, and the bare levels the strained film's.", "bare_work_function_eV": 4.7}, "fit": "3 cells of NiSb(10-10) on 1 of Ca₂SiO₄(010), with [0001] along [001], in 56.7 Å² and 132 atoms; the film is strained by −0.6% and −4.9% in the plane and +2.9% along its normal", "values": {"electron_barrier_eV": 2.75, "hole_barrier_eV": 3.18, "work_of_separation_J_per_m2": 0.72, "shortest_distance_across_A": 2.08, "interface_dipole_eV": 1.48}, "standard_errors": {}, "definitions": {"electron_barrier_eV": "The substrate's conduction edge less the Fermi level.", "hole_barrier_eV": "The Fermi level less the substrate's valence edge.", "work_of_separation_J_per_m2": "The energy to part the interface into two relaxed slabs, with the film still strained.", "shortest_distance_across_A": "The shortest distance between an atom of the substrate and one of the film.", "interface_dipole_eV": "How far joining raises the film's levels against the substrate's, from where a common vacuum level puts them."}, "search": ["the learned potential PET-MAD, with D3's dispersion, relaxed 32 placings, and has a work of separation of 0.82 J/m² for this one", "Ca₂SiO₄ ends, before relaxing and in one cell of its face, in Ca, O₂ at 0.4 Å, Ca₂Si₂O₄ at 1.7 Å (the cut goes through a plane of Ca₂, and leaves it partly filled, with Ca)", "NiSb ends, before relaxing and in one cell of its face, in Sb, Ni₂ at 1.1 Å, Sb at 2.3 Å"], "other_endings": [], "bonding": "shortest distance across 2.08 Å (Sb–O, the film's atom first); contacts within 1.17 times their covalent radii and 0.7 Å of both atoms' shortest: Sb–O 1.8 per nm² at 2.08 Å, Ni–Ca 3.5 per nm² at 3.18–3.23 Å, Sb–Ca 5.3 per nm² at 3.19–3.56 Å", "structure": {"cell_A": [[5.072, 0.0, 0.0], [0.0, 11.174, 0.0], [0.0, 0.0, 48.0]], "symbols": "Ca O O Ca Ca Si Si O O O O O O Ca Ca O O Ca Ca Si Si O O O O O O Ca Ca O O Ca Ca Si Si O O O O O O Ca Ca O O Ca Ca Si Si O O O O O O Ca Ca O O Ca Ca Si Si O O O O O O Ca Ca O O Ca Ca Si Si O O O O O O Ca Sb Ni Ni Sb Sb Ni Ni Sb Sb Ni Ni Sb Sb Ni Ni Sb Sb Ni Ni Sb Sb Ni Ni Sb Sb Ni Ni Sb Sb Ni Ni Sb Sb Ni Ni Sb Sb Ni Ni Sb Sb Ni Ni Sb Sb Ni Ni Sb", "substrate_atoms": 84, "positions_from_the_learned_potential_A": [[4.86, 10.66, 6.95], [4.6, 8.24, 7.44], [3.61, 1.5, 6.97], [4.94, 3.19, 8.33], [2.58, 8.6, 8.72], [2.82, 1.03, 8.3], [4.88, 6.88, 8.39], [4.28, 5.37, 8.1], [3.41, 10.69, 8.55], [1.18, 0.95, 8.22], [1.39, 6.76, 8.59], [3.42, 1.92, 9.56], [4.05, 7.29, 9.8], [2.63, 5.45, 9.84], [5.04, 0.12, 10.11], [1.41, 9.44, 10.45], [0.97, 3.67, 10.37], [5.06, 7.98, 11.72], [2.58, 2.48, 11.75], [2.15, 10.13, 11.74], [0.38, 4.49, 11.68], [1.09, 5.97, 11.66], [1.51, 0.48, 11.75], [3.77, 10.17, 11.7], [3.83, 4.51, 11.7], [1.03, 3.77, 13.02], [1.51, 9.35, 13.02], [0.0, 0.0, 13.4], [2.54, 5.59, 13.4], [4.04, 7.41, 13.77], [3.56, 1.82, 13.77], [0.05, 3.14, 15.08], [2.48, 8.72, 15.08], [2.9, 1.08, 15.08], [4.71, 6.67, 15.08], [4.05, 5.15, 15.08], [3.56, 10.74, 15.08], [1.28, 1.04, 15.08], [1.26, 6.63, 15.08], [3.56, 1.82, 16.4], [4.04, 7.41, 16.4], [2.54, 5.59, 16.77], [0.0, 0.0, 16.77], [1.51, 9.35, 17.14], [1.03, 3.77, 17.14], [5.02, 8.04, 18.46], [2.59, 2.45, 18.46], [2.17, 10.09, 18.46], [0.37, 4.51, 18.46], [1.03, 6.02, 18.46], [1.51, 0.44, 18.46], [3.8, 10.13, 18.46], [3.81, 4.55, 18.46], [1.03, 3.77, 19.77], [1.51, 9.35, 19.77], [0.0, 0.0, 20.14], [2.54, 5.59, 20.14], [4.04, 7.41, 20.51], [3.56, 1.82, 20.51], [0.03, 3.12, 21.77], [2.53, 8.77, 21.8], [2.91, 1.09, 21.84], [4.68, 6.63, 21.81], [4.02, 5.12, 21.81], [3.61, 10.78, 21.86], [1.29, 1.08, 21.83], [1.23, 6.59, 21.85], [3.52, 1.89, 23.16], [3.97, 7.33, 23.12], [2.47, 5.51, 23.49], [0.09, 0.13, 23.65], [1.51, 9.47, 23.7], [0.9, 3.7, 23.91], [0.05, 8.14, 24.89], [2.44, 2.37, 25.14], [2.35, 9.92, 25.09], [0.19, 4.48, 25.17], [0.89, 5.96, 25.21], [1.73, 0.24, 25.39], [3.94, 10.02, 24.93], [3.65, 4.57, 25.24], [0.75, 3.56, 26.44], [2.05, 8.61, 26.05], [2.43, 6.49, 26.74], [2.55, 1.83, 41.05], [1.31, 3.69, 39.77], [3.78, 3.69, 39.77], [0.01, 5.55, 38.73], [2.55, 3.69, 37.57], [1.27, 5.55, 36.4], [3.82, 5.55, 36.4], [0.01, 3.69, 35.19], [2.55, 1.83, 34.14], [1.28, 3.68, 32.93], [3.81, 3.69, 32.94], [0.01, 5.55, 31.75], [2.54, 3.68, 30.63], [1.26, 1.81, 29.53], [3.85, 1.8, 29.45], [0.07, 3.68, 28.4], [2.55, 5.55, 41.05], [1.31, 7.41, 39.77], [3.78, 7.41, 39.77], [0.01, 9.28, 38.73], [2.55, 7.42, 37.57], [1.27, 9.28, 36.4], [3.82, 9.28, 36.4], [0.01, 7.42, 35.19], [2.55, 5.55, 34.14], [1.28, 7.41, 32.94], [3.81, 7.42, 32.93], [0.03, 9.28, 31.78], [2.57, 7.41, 30.64], [1.26, 5.6, 29.51], [3.81, 5.54, 29.49], [4.99, 7.47, 28.33], [2.55, 9.28, 41.05], [1.31, 11.14, 39.77], [3.78, 11.14, 39.77], [0.01, 1.83, 38.73], [2.55, 11.14, 37.57], [1.27, 1.83, 36.4], [3.82, 1.83, 36.4], [0.01, 11.14, 35.19], [2.55, 9.28, 34.14], [1.29, 11.16, 32.93], [3.81, 11.14, 32.94], [5.06, 1.83, 31.73], [2.55, 11.15, 30.6], [1.26, 9.27, 29.56], [3.85, 9.31, 29.58], [0.07, 11.11, 28.25]], "relaxed_positions_A": [[4.86, 10.66, 6.95], [4.6, 8.24, 7.44], [3.61, 1.5, 6.97], [4.94, 3.19, 8.33], [2.58, 8.6, 8.72], [2.82, 1.03, 8.3], [4.88, 6.88, 8.39], [4.28, 5.37, 8.1], [3.41, 10.69, 8.55], [1.18, 0.95, 8.22], [1.39, 6.76, 8.59], [3.42, 1.92, 9.56], [4.05, 7.29, 9.8], [2.63, 5.45, 9.84], [5.04, 0.12, 10.11], [1.41, 9.44, 10.45], [0.97, 3.67, 10.37], [5.06, 7.98, 11.72], [2.58, 2.48, 11.75], [2.15, 10.13, 11.74], [0.38, 4.49, 11.68], [1.09, 5.97, 11.66], [1.51, 0.48, 11.75], [3.77, 10.17, 11.7], [3.83, 4.51, 11.7], [1.03, 3.77, 13.02], [1.51, 9.35, 13.02], [0.0, 0.0, 13.4], [2.54, 5.59, 13.4], [4.04, 7.41, 13.77], [3.56, 1.82, 13.77], [0.05, 3.14, 15.08], [2.48, 8.72, 15.08], [2.9, 1.08, 15.08], [4.71, 6.67, 15.08], [4.05, 5.15, 15.08], [3.56, 10.74, 15.08], [1.28, 1.04, 15.08], [1.26, 6.63, 15.08], [3.56, 1.82, 16.4], [4.04, 7.41, 16.4], [2.54, 5.59, 16.77], [0.0, 0.0, 16.77], [1.51, 9.35, 17.14], [1.03, 3.77, 17.14], [5.02, 8.04, 18.46], [2.59, 2.45, 18.46], [2.17, 10.09, 18.46], [0.37, 4.51, 18.46], [1.03, 6.02, 18.46], [1.51, 0.44, 18.46], [3.8, 10.13, 18.46], [3.81, 4.55, 18.46], [1.03, 3.77, 19.77], [1.51, 9.35, 19.77], [0.0, 0.0, 20.14], [2.54, 5.59, 20.14], [4.04, 7.41, 20.51], [3.56, 1.82, 20.51], [0.03, 3.11, 21.77], [2.53, 8.77, 21.8], [2.92, 1.09, 21.84], [4.68, 6.63, 21.81], [4.01, 5.11, 21.8], [3.62, 10.78, 21.86], [1.29, 1.07, 21.83], [1.23, 6.59, 21.84], [3.52, 1.88, 23.16], [3.97, 7.32, 23.12], [2.47, 5.51, 23.48], [0.11, 0.13, 23.66], [1.51, 9.46, 23.7], [0.91, 3.71, 23.9], [0.06, 8.14, 24.88], [2.45, 2.35, 25.16], [2.36, 9.9, 25.08], [0.21, 4.47, 25.16], [0.9, 5.96, 25.21], [1.74, 0.22, 25.4], [3.95, 10.01, 24.91], [3.66, 4.58, 25.25], [0.77, 3.56, 26.44], [2.08, 8.57, 26.03], [2.46, 6.45, 26.73], [2.52, 1.85, 41.08], [1.29, 3.71, 39.8], [3.76, 3.71, 39.8], [-0.01, 5.57, 38.76], [2.53, 3.71, 37.6], [1.25, 5.57, 36.43], [3.8, 5.57, 36.43], [-0.01, 3.71, 35.22], [2.52, 1.85, 34.17], [1.26, 3.7, 32.95], [3.79, 3.71, 32.99], [-0.01, 5.56, 31.76], [2.53, 3.71, 30.65], [1.25, 1.85, 29.55], [3.83, 1.82, 29.48], [0.02, 3.71, 28.38], [2.52, 5.57, 41.08], [1.29, 7.44, 39.8], [3.76, 7.44, 39.8], [-0.01, 9.3, 38.76], [2.53, 7.44, 37.6], [1.25, 9.3, 36.43], [3.8, 9.3, 36.43], [-0.01, 7.44, 35.22], [2.52, 5.58, 34.17], [1.25, 7.43, 32.97], [3.79, 7.44, 32.95], [-0.0, 9.31, 31.8], [2.54, 7.44, 30.64], [1.24, 5.6, 29.54], [3.81, 5.57, 29.52], [5.0, 7.48, 28.37], [2.52, 9.3, 41.08], [1.29, 11.16, 39.8], [3.76, 11.16, 39.8], [-0.01, 1.85, 38.76], [2.53, 11.16, 37.6], [1.25, 1.85, 36.43], [3.8, 1.85, 36.43], [-0.01, 11.16, 35.22], [2.52, 9.3, 34.17], [1.26, 11.17, 32.96], [3.79, 11.16, 32.96], [5.04, 1.86, 31.75], [2.52, 11.18, 30.62], [1.23, 9.3, 29.59], [3.83, 9.35, 29.6], [0.06, 11.14, 28.28]], "largest_force_eV_per_A": 0.065}, "notes_on_the_results": {"warnings": ["Ca₂SiO₄'s bare levels, and so the dipole, are those of its partly filled plane, and may be far from a real surface's. So may the line-up, where the crystals hardly bond."]}, "run_times": ["structure search with the learned potential PET-MAD and D3 (132 atoms): 316 s on 16 vCPUs (AMD EPYC).", "r²SCAN+rVV10 potentials and edges of a bulk crystal in our DFT code (28 atoms): 15 s on 16 vCPUs (AMD EPYC).", "HSE06 band edges of a bulk crystal in our DFT code (28 atoms): 21 s on 60 vCPUs (AMD EPYC).", "r²SCAN+rVV10 relaxation of a slab in our DFT code, 3 runs (48 to 132 atoms): 66 to 399 s each on 16 vCPUs (AMD EPYC).", "r²SCAN+rVV10 single point of a slab in our DFT code, 3 runs (48 to 132 atoms): 54 to 301 s each on 16 vCPUs (AMD EPYC)."]}